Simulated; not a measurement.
{"formula": "Gd2Re2C3", "space_group": "C2/m", "property": "Bader charges", "method": {"name": "r²SCAN, with Bader's analysis of the density", "program": "our DFT code", "known_error": "In our tests on over 100 crystals, our DFT code's and VASP's mean charges of an element differed by 0.01 e in the median, and by about 0.3 e at most, in perchlorates, where our DFT code's match a calculation with all the electrons."}, "notes": ["A Bader charge is not an oxidation state: in a salt it's usually smaller, and in an alloy it also counts how the atoms share the space.", "Our own script averages the atoms' charges, and gives any maximum of the density on a bond between two like atoms of a non-metal or metalloid to those atoms.", "Electrons between the atoms, as in an electride, count as an atom's unless the density has a maximum there.", "The values leave out spin–orbit coupling.", "The remaining notes are on the crystal's structure and ground state.", "r²SCAN can choose the wrong magnetic order in a metal."], "structure": {"cell": {"a": 11.878, "b": 3.31, "c": 5.734, "beta": 115.34}, "sites": [["Gd", "4i", 0.3924, 0, 0.1885], ["Re", "4i", 0.1579, 0, 0.3204], ["C", "2a", 0, 0, 0], ["C", "4i", 0.2498, 0, 0.7308]], "relaxed_in": "r²SCAN", "starting_structure": "a guess, made by putting other elements into another crystal's structure, and relaxing or resizing it with learned potentials"}, "values": {"mean_charges_e": {"Gd": 1.59, "Re": 0.63, "C": -1.48}, "mean_basin_volumes_Å3": {"Gd": 16.0, "Re": 17.4, "C": 11.6}}, "ground_state": {"method": "r²SCAN", "program": "our DFT code", "energy_above_hull_meV_per_atom": 0, "magnetic_order": "antiferromagnetic"}, "run_times": {"this_property": ["Our DFT code, r²SCAN single point with Bader charges (14 atoms, 512 k-points, spin-polarised): 53 s on 16 vCPUs (AMD EPYC)."]}}